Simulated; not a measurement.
{"formula": "Zr2Mn3Ga", "space_group": "P6_3/mmc", "property": "plasma frequency and Fermi velocity", "method": {"name": "r²SCAN", "program": "The DFT code and BoltzTraP2 26.3.1", "known_error": "In our tests on 28 metals, its plasma frequencies missed the measured ones by 13% in the median and were mostly too high, most of all in the magnets Fe and FeSn, at 1.7 and 2.6 times the measured."}, "notes": ["BoltzTraP2 interpolated the bands from 1608 irreducible k-points. The sums over the Fermi surface are at 300 K, without spin–orbit coupling, averaged over magnetic domains. The plasma frequency is Drude's, unscreened. All electrons are taken to have one mean free path λ, which isn't calculated. Correlations that make electrons heavier are left out.", "These are the figures of the magnetic order that is given, and can change much with that order.", "The remaining notes are on the crystal's structure and ground state.", "A non-collinear magnetic order, of which none was calculated, may be lower.", "r²SCAN can give a metal moments that are too large, or that the real one lacks, and can choose the wrong order.", "r²SCAN's large moments on Mn made several metals' volumes over 5% too large in our tests."], "caution": "The crystal's structure or ground state is in some doubt; see the notes after the results.", "values": {"plasma_frequency_eV": 1.91, "rms_fermi_velocity_1e5_m_per_s": 1.78, "resistivity_times_mean_free_path_1e-16_ohm_m2": 25.9, "lowest_plasma_frequency_eV": 1.84, "highest_plasma_frequency_eV": 2.03, "resistivity_times_mean_free_path_along_best_axis_1e-16_ohm_m2": 23.4, "resistivity_times_mean_free_path_along_worst_axis_1e-16_ohm_m2": 27.4}, "structure": {"cell": {"a": 5.298, "c": 8.395}, "sites": [["Zr", "4f", "1/3", "2/3", 0.053], ["Mn", "6h", 0.8303, 0.6606, 0.25], ["Ga", "2a", 0, 0, 0]], "relaxed_in": "r²SCAN", "starting_structure": "a guess, made by putting other elements into another crystal's structure, and relaxing or resizing it with learned potentials"}, "ground_state": {"method": "r²SCAN", "program": "dft", "energy_above_hull_meV_per_atom": 5, "magnetic_order": "antiferromagnetic"}, "notes_on_the_results": {"notes": ["The plasma frequency is 1.84 eV in the ab plane and 2.03 along c, with a root mean square of 1.91. On their own k-mesh, these sums have 0.75 states per eV and atom at the Fermi level.", "The resistivity times λ is 27.4 × 10⁻¹⁶ Ω m² in the ab plane and 23.4 along c, with a harmonic mean of 25.9.", "The remaining notes are on the crystal's structure and ground state.", "In its magnetic order, a distortion strains the crystal by up to 0.2% and shifts atoms by up to 0.05 Å, which is averaged out in the structure that is given."]}, "run_times": {"this_property": ["r²SCAN single point with band energies, 14 runs (24 atoms, 300 k-points, spin-polarised): from 85 s (bands at 45 k-points) to 4.3 min (bands at 320 k-points) on 16 vCPUs (AMD EPYC), summing to 36 min.", "BoltzTraP2, band interpolation and Boltzmann transport, 5 runs (24 atoms): from 4 s (26 bands, 45 irreducible k-points) to 27 s (28 bands, 1,608 irreducible k-points) on 4 vCPUs, summing to 47 s.", "Together these used 9.7 vCPU-hours."]}}